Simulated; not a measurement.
{"series": "Si at the Σ3 (112)[1-10] symmetric tilt boundary of bcc metals", "what_changes": "the host", "about": "These values are gathered from the members' own records, and the series may have further members that aren't given here. A pair of members is compared in the methods that have both. The methods disagree on it if two put it in opposite orders, each by more than any stated margin, and it's otherwise too close to tell if one is within that margin. Signs are counted likewise. A percentage is null where the mean size is within the margin. Agreement between methods doesn't show that they're right.", "quantities": [{"quantity": "segregation energy, in eV: the guest's lowest form at the boundary less its lowest in the bulk, so negative where it's bound", "methods_and_checks": ["r²SCAN relaxations, from a learned potential's search, with the other methods as single points on those structures, scaled to their own lattices. They're at 0 K, with one guest in a small periodic cell. In our tests on 14 cases in metals, twice the area moved the lowest segregation energy by 0.04 eV on average (6% of the mean size, and at most 0.20 eV), and the change in the work of separation by 0.05 eV on average (5% of the mean size, and at most 0.39 eV). Harder searches on other potentials found a form over 0.05 eV lower, in the bulk or at the boundary, in none of 40 random cases, and on the faces in 1 of 40. This sort missed its lab check, of segregation energies in metals. Differences between guests' enthalpies in one metal were off by 0.43 eV, or 139% of their measured size. The median of three of our higher-energy boundaries stood for a polycrystal. Ours is the lowest site's energy at 0 K, while a measurement is made hot, and averages over many sites."], "members": [{"member": "Mo", "r²SCAN": -0.19, "PBEsol": -0.15, "RPBE": -0.18}, {"member": "W", "r²SCAN": -0.41, "PBEsol": -0.34, "RPBE": -0.36}], "agreement": {"margin": 0.05, "all methods": {"on_each_member's_sign": {"agree": 2, "disagree": 0}, "on_each_pair's_order": {"agree": 1, "disagree": 0}}, "PBEsol against r²SCAN": {"on_each_member's_sign": {"agree": 2, "disagree": 0}, "on_each_pair's_order": {"agree": 1, "disagree": 0}, "mean_difference": 0.055, "mean_absolute_difference_as_percent_of_the_mean_size": 18.3, "mean_absolute_difference_in_changes_between_members_as_percent_of_their_mean_size": 13.6}, "RPBE against r²SCAN": {"on_each_member's_sign": {"agree": 2, "disagree": 0}, "on_each_pair's_order": {"agree": 1, "disagree": 0}, "mean_difference": 0.03, "mean_absolute_difference_as_percent_of_the_mean_size": 10.0, "mean_absolute_difference_in_changes_between_members_as_percent_of_their_mean_size": 18.2}}}, {"quantity": "change in the ideal work of separation, in eV for each guest, when the boundary is parted into two free faces, with the guest in its lowest form on or just under either face", "methods_and_checks": ["r²SCAN relaxations, from a learned potential's search, with the other methods as single points on those structures, scaled to their own lattices. They're at 0 K, with one guest in a small periodic cell. In our tests on 14 cases in metals, twice the area moved the lowest segregation energy by 0.04 eV on average (6% of the mean size, and at most 0.20 eV), and the change in the work of separation by 0.05 eV on average (5% of the mean size, and at most 0.39 eV). Harder searches on other potentials found a form over 0.05 eV lower, in the bulk or at the boundary, in none of 40 random cases, and on the faces in 1 of 40. This sort passed its lab check, of the sign of a guest's effect on cohesion in metals. Most of those measurements are loose, and the size of the change is unchecked."], "members": [{"member": "Mo", "r²SCAN": -1.25, "PBEsol": -1.16, "RPBE": -1.13}, {"member": "W", "r²SCAN": -1.79, "PBEsol": -1.66, "RPBE": -1.65}], "agreement": {"margin": 0.05, "all methods": {"on_each_member's_sign": {"agree": 2, "disagree": 0}, "on_each_pair's_order": {"agree": 1, "disagree": 0}}, "PBEsol against r²SCAN": {"on_each_member's_sign": {"agree": 2, "disagree": 0}, "on_each_pair's_order": {"agree": 1, "disagree": 0}, "mean_difference": 0.11, "mean_absolute_difference_as_percent_of_the_mean_size": 7.2, "mean_absolute_difference_in_changes_between_members_as_percent_of_their_mean_size": 7.4}, "RPBE against r²SCAN": {"on_each_member's_sign": {"agree": 2, "disagree": 0}, "on_each_pair's_order": {"agree": 1, "disagree": 0}, "mean_difference": 0.13, "mean_absolute_difference_as_percent_of_the_mean_size": 8.6, "mean_absolute_difference_in_changes_between_members_as_percent_of_their_mean_size": 3.7}}}]}